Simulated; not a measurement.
{"formula": "LaGdTl6", "space_group": "P4/mmm", "property": "magnetic ground state among collinear orders", "method": {"name": "r²SCAN", "program": "dft", "known_error": "On compounds whose moments are Gd's in our tests, it told rightly whether a magnet has a net moment or is an antiferromagnet in 74 of 88, and gave a net moment to 14 of the 68 antiferromagnets. Its competing phases and elements may have used any of our builds. Put on one zero, their energies agreed within 0.13 meV per atom in nine of ten, but about one magnetic run in fifty ended in another state."}, "notes": ["The moments are spins alone, and a site's is that within a sphere whose radius is about 0.4 of its atom's shortest bond.", "The values with spin–orbit coupling rest on a further run, with no atom moved and the spins started along c. All the others leave it out.", "r²SCAN can choose the wrong magnetic order in a metal."], "caution": "Some of these results are doubtful; see the notes after them.", "structure": {"cell": {"a": 4.806, "c": 9.612}, "sites": [["La", "1a", 0, 0, 0], ["Gd", "1b", 0, 0, 0.5], ["Tl", "1c", 0.5, 0.5, 0], ["Tl", "1d", 0.5, 0.5, 0.5], ["Tl", "4i", 0, 0.5, 0.2557]], "relaxed_in": "r²SCAN", "starting_structure": "a guess, made by putting other elements into another crystal's structure, and relaxing or resizing it with learned potentials"}, "values": {"magnetic_order": "antiferromagnetic", "kind_of_order_is_decided_in_this_method": true, "net_moment_μB_per_formula_unit": 0.0, "site_moments_μB": {"Gd": [7.24, -7.24]}, "with_spin_orbit": {"sizes_of_spin_moments_μB": {"Gd": 7.2}}, "without_it_on_the_same_k_points": {"sizes_of_spin_moments_μB": {"Gd": 7.24}}, "list_of_orders": [{"order": "the ground state's order (spins opposed in all of the Gd–Gd pairs at 4.82 Å and all at 9.56 Å)", "energy_meV_per_magnetic_atom": -9.6}, {"order": "spins opposed in half of the Gd–Gd pairs at 4.82 Å and all at 9.56 Å", "energy_meV_per_magnetic_atom": -7.8}, {"order": "spins opposed in none of the Gd–Gd pairs at 4.82 Å and all at 9.56 Å", "energy_meV_per_magnetic_atom": -7.4}, {"order": "spins opposed in half of the Gd–Gd pairs at 4.82 Å and none at 9.56 Å", "energy_meV_per_magnetic_atom": -6.9}, {"order": "parallel spins", "energy_meV_per_magnetic_atom": 0}]}, "ground_state": {"method": "r²SCAN", "program": "dft", "energy_above_hull_meV_per_atom": 0}, "notes_on_the_results": {"notes": ["By their coarse meshes of k-points, the list's energies can be several meV off.", "Spins are opposed in all of the Gd–Gd pairs at 4.81 Å and in none at 6.80 Å. The spins form alternating (111) layers, 3.2 Å apart.", "This is the lowest state found from six collinear starts. The list's distances and energies, per Gd, are from rougher runs with fewer k-points, on the structure relaxed from parallel spins. With the two compared states relaxed and with the full k-points, this state lies 7.5 meV per Gd below parallel spins. The list leaves out further states, from +3.0 up."]}}